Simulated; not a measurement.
{"series": "Paramagnetic pairs with Ca on a site of Ga in β-Ga₂O₃, at the charge 0", "what_changes": "its partner (a small v is a vacancy)", "about": "These values are gathered from the members' own records, and the series may have further members that aren't given here. A pair of members is compared in the methods that have both. The methods disagree on it if two put it in opposite orders, each by more than any stated margin, and it's otherwise too close to tell if one is within that margin. Signs are counted likewise. A percentage is null where the mean size is within the margin. Agreement between methods doesn't show that they're right.", "quantities": [{"quantity": "the principal hyperfine coupling of ⁶⁹Ga, for the shell and along the axis where it's largest in HSE06, in MHz", "methods_and_checks": ["These are calculated by DFT in VASP, in HSE06, a dielectric-dependent PBE0, r²SCAN and PBEsol, all at HSE06's static structure, with no spin–orbit coupling. Even in the hybrids, a small isotropic part can be off by tens of per cent or more for that reason, as each record's tests on radicals show. Each cell has one k-point. For the same spin density a coupling goes as 1/S. Against measured couplings, HSE06's median error in size was 7% for nuclei other than transition-metal guests' own, which passed our check, and 39% for those, which missed it: d³ and d⁵ ions were too small, and the d⁷ and d⁸ ions of Co, Ni and Cu too large."], "members": [{"member": "Al_Ga, S = 1/2", "note": "on site 2 of Ga's 2 kinds (6 O at a mean 2.00 Å in the crystal) and site 2 of Ga's 2 kinds (6 O at a mean 2.00 Å in the crystal)", "HSE06": -73.2, "DD-PBE0": -73.0, "r²SCAN": -72.9, "PBEsol": -54.5}, {"member": "C_O, S = 1/2", "note": "on site 1 of O's 3 kinds (3 Ga at a mean 1.91 Å in the crystal) and site 2 of Ga's 2 kinds (6 O at a mean 2.00 Å in the crystal)", "HSE06": -119.0, "DD-PBE0": -121.0, "r²SCAN": -128.0, "PBEsol": -91.4}, {"member": "Fe_Ga, S = 2", "note": "on site 2 of Ga's 2 kinds (6 O at a mean 2.00 Å in the crystal) and site 2 of Ga's 2 kinds (6 O at a mean 2.00 Å in the crystal)", "HSE06": 11.0, "DD-PBE0": 10.9, "r²SCAN": 11.3, "PBEsol": 11.8}, {"member": "In_Ga, S = 1/2", "note": "on site 2 of Ga's 2 kinds (6 O at a mean 2.00 Å in the crystal) and site 2 of Ga's 2 kinds (6 O at a mean 2.00 Å in the crystal)", "HSE06": -77.7, "DD-PBE0": -77.4, "r²SCAN": -78.0, "PBEsol": -57.2}, {"member": "Li_Ga, S = 1/2", "note": "on site 1 of Ga's 2 kinds (4 O at a mean 1.84 Å in the crystal) and site 2 of Ga's 2 kinds (6 O at a mean 2.00 Å in the crystal)", "HSE06": -30.1, "DD-PBE0": -29.7, "r²SCAN": -38.6, "PBEsol": -32.1}, {"member": "v_O, S = 1/2", "note": "on site 1 of O's 3 kinds (3 Ga at a mean 1.91 Å in the crystal) and site 2 of Ga's 2 kinds (6 O at a mean 2.00 Å in the crystal); never the lowest charge", "HSE06": 2418.0, "DD-PBE0": 2431.0, "r²SCAN": 2418.0, "PBEsol": 2096.0}], "agreement": {"margin": 1.0, "all methods": {"on_each_member's_sign": {"agree": 6, "disagree": 0}, "on_each_pair's_order": {"agree": 15, "disagree": 0}}, "DD-PBE0 against HSE06": {"on_each_member's_sign": {"agree": 6, "disagree": 0}, "on_each_pair's_order": {"agree": 15, "disagree": 0}, "mean_difference": 1.97, "mean_absolute_difference_as_percent_of_the_mean_size": 0.6, "mean_absolute_difference_in_changes_between_members_as_percent_of_their_mean_size": 0.6}, "r²SCAN against HSE06": {"on_each_member's_sign": {"agree": 6, "disagree": 0}, "on_each_pair's_order": {"agree": 15, "disagree": 0}, "mean_difference": -2.87, "mean_absolute_difference_as_percent_of_the_mean_size": 0.7, "mean_absolute_difference_in_changes_between_members_as_percent_of_their_mean_size": 0.6}, "PBEsol against HSE06": {"on_each_member's_sign": {"agree": 6, "disagree": 0}, "on_each_pair's_order": {"agree": 15, "disagree": 0}, "mean_difference": -42.7, "mean_absolute_difference_as_percent_of_the_mean_size": 14.3, "mean_absolute_difference_in_changes_between_members_as_percent_of_their_mean_size": 14.1}}}, {"quantity": "the principal hyperfine coupling of ¹⁷O, for the shell and along the axis where it's largest in HSE06, in MHz", "methods_and_checks": ["These are calculated by DFT in VASP, in HSE06, a dielectric-dependent PBE0, r²SCAN and PBEsol, all at HSE06's static structure, with no spin–orbit coupling. Even in the hybrids, a small isotropic part can be off by tens of per cent or more for that reason, as each record's tests on radicals show. Each cell has one k-point. For the same spin density a coupling goes as 1/S. Against measured couplings, HSE06's median error in size was 7% for nuclei other than transition-metal guests' own, which passed our check, and 39% for those, which missed it: d³ and d⁵ ions were too small, and the d⁷ and d⁸ ions of Co, Ni and Cu too large."], "members": [{"member": "Al_Ga, S = 1/2", "note": "on site 2 of Ga's 2 kinds (6 O at a mean 2.00 Å in the crystal) and site 2 of Ga's 2 kinds (6 O at a mean 2.00 Å in the crystal)", "HSE06": -301.0, "DD-PBE0": -306.0, "r²SCAN": -297.0, "PBEsol": -172.0}, {"member": "C_O, S = 1/2", "note": "on site 1 of O's 3 kinds (3 Ga at a mean 1.91 Å in the crystal) and site 2 of Ga's 2 kinds (6 O at a mean 2.00 Å in the crystal)", "HSE06": -64.5, "DD-PBE0": -64.7, "r²SCAN": -74.5, "PBEsol": -57.1}, {"member": "Fe_Ga, S = 2", "note": "on site 2 of Ga's 2 kinds (6 O at a mean 2.00 Å in the crystal) and site 2 of Ga's 2 kinds (6 O at a mean 2.00 Å in the crystal)", "HSE06": -30.1, "DD-PBE0": -30.2, "r²SCAN": -32.5, "PBEsol": -29.7}, {"member": "In_Ga, S = 1/2", "note": "on site 2 of Ga's 2 kinds (6 O at a mean 2.00 Å in the crystal) and site 2 of Ga's 2 kinds (6 O at a mean 2.00 Å in the crystal)", "HSE06": -307.0, "DD-PBE0": -312.0, "r²SCAN": -305.0, "PBEsol": -176.0}, {"member": "Li_Ga, S = 1/2", "note": "on site 1 of Ga's 2 kinds (4 O at a mean 1.84 Å in the crystal) and site 2 of Ga's 2 kinds (6 O at a mean 2.00 Å in the crystal)", "HSE06": -237.0, "DD-PBE0": -239.0, "r²SCAN": -253.0, "PBEsol": -184.0}, {"member": "v_O, S = 1/2", "note": "on site 1 of O's 3 kinds (3 Ga at a mean 1.91 Å in the crystal) and site 2 of Ga's 2 kinds (6 O at a mean 2.00 Å in the crystal); never the lowest charge", "HSE06": -82.2, "DD-PBE0": -82.6, "r²SCAN": -84.4, "PBEsol": -76.2}], "agreement": {"margin": 1.0, "all methods": {"on_each_member's_sign": {"agree": 6, "disagree": 0}, "on_each_pair's_order": {"agree": 13, "disagree": 2}}, "DD-PBE0 against HSE06": {"on_each_member's_sign": {"agree": 6, "disagree": 0}, "on_each_pair's_order": {"agree": 15, "disagree": 0}, "mean_difference": -2.12, "mean_absolute_difference_as_percent_of_the_mean_size": 1.2, "mean_absolute_difference_in_changes_between_members_as_percent_of_their_mean_size": 1.8}, "r²SCAN against HSE06": {"on_each_member's_sign": {"agree": 6, "disagree": 0}, "on_each_pair's_order": {"agree": 15, "disagree": 0}, "mean_difference": -4.1, "mean_absolute_difference_as_percent_of_the_mean_size": 3.6, "mean_absolute_difference_in_changes_between_members_as_percent_of_their_mean_size": 6.1}, "PBEsol against HSE06": {"on_each_member's_sign": {"agree": 6, "disagree": 0}, "on_each_pair's_order": {"agree": 13, "disagree": 2}, "mean_difference": 54.5, "mean_absolute_difference_as_percent_of_the_mean_size": 32.0, "mean_absolute_difference_in_changes_between_members_as_percent_of_their_mean_size": 47.5}}}]}